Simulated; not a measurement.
{"series": "Selective deposition: MoOCl₄ [tetrachlorooxomolybdenum] on a layer of hexyne [3-hexyne] on each surface", "what_changes": "the surface", "about": "These values are gathered from the members' own records, and the series may have further members that aren't given here. A pair of members is compared in the methods that have both. The methods disagree on it if two put it in opposite orders, each by more than any stated margin, and it's otherwise too close to tell if one is within that margin. Signs are counted likewise. A percentage is null where the mean size is within the margin. Agreement between methods doesn't show that they're right.", "quantities": [{"quantity": "the whole precursor's adsorption energy on the full layer, in eV", "methods_and_checks": ["Plane-wave PAW DFT on slabs in the DFT code. Learned potentials proposed the structures, r²SCAN+rVV10 converged them, and any other method is a single point on those. Energies have no zero-point terms. Each member has the fastest of its searched reactions, by transition-state theory at 250 °C and 10 Pa, so the sort can change along the series. A product can fall back until its by-product leaves, or until a further step uses it up, which is assumed to take a second. An H atom that splits off an arriving molecule on a metal is assumed not to return. The layer is one packing in a small periodic cell, on an ideal slab, and a missing molecule repeats in every cell. A real layer has a range of gaps, and boundaries and dirt, and can spread aside to make room. A co-reactant can also change it, as by hydrolysing a silane's remaining ligands. So these numbers don't say whether a real film grows. No barrier in a layer has been checked against a measurement. Forty cases on layers were searched again, from another seed and with twice the effort. In r²SCAN+rVV10, 76 bound states moved by 0.06 eV on average (5% of the binding), and three were lower by 0.2 to 0.9 eV. 126 reactions' tops moved by 0.15 eV (13% of their mean distance from the gas's level): 12 were lower by 0.2 to 1.3 eV, and 14 higher by 0.2 to 1.0. So the fastest rate at 250 °C moved over a hundredfold on 17 of 75 faces. Both searches share their potentials and their rules for sites, and can miss the same path. These are calculated steps on ideal slabs, and no forecast of whether or where a film grows, even where the methods agree. A rule that we built on such steps called 22 of 50 published cases of selective deposition rightly (44%), where always saying “no selectivity” gets 25."], "members": [{"member": "bare Mo(110)", "note": "It's held by a transfer of charge, with no bond, and so this depends on its coverage.", "r²SCAN+rVV10": -1.95, "rev-vdW-DF2": -1.57, "optB88-vdW": -1.81}, {"member": "bare W(110)", "note": "It's held by a transfer of charge, with no bond, and so this depends on its coverage.", "r²SCAN+rVV10": -1.75, "rev-vdW-DF2": -1.41, "optB88-vdW": -1.65}], "agreement": {"margin": 0.1, "all methods": {"on_each_member's_sign": {"agree": 2, "disagree": 0}, "on_each_pair's_order": {"agree": 1, "disagree": 0}}, "rev-vdW-DF2 against r²SCAN+rVV10": {"on_each_member's_sign": {"agree": 2, "disagree": 0}, "on_each_pair's_order": {"agree": 1, "disagree": 0}, "mean_difference": 0.36, "mean_absolute_difference_as_percent_of_the_mean_size": 19.5, "mean_absolute_difference_in_changes_between_members_as_percent_of_their_mean_size": 20.0}, "optB88-vdW against r²SCAN+rVV10": {"on_each_member's_sign": {"agree": 2, "disagree": 0}, "on_each_pair's_order": {"agree": 1, "disagree": 0}, "mean_difference": 0.12, "mean_absolute_difference_as_percent_of_the_mean_size": 6.5, "mean_absolute_difference_in_changes_between_members_as_percent_of_their_mean_size": 20.0}}}, {"quantity": "the whole precursor's adsorption energy on the layer with one molecule missing, in eV", "methods_and_checks": ["Plane-wave PAW DFT on slabs in the DFT code. Learned potentials proposed the structures, r²SCAN+rVV10 converged them, and any other method is a single point on those. Energies have no zero-point terms. Each member has the fastest of its searched reactions, by transition-state theory at 250 °C and 10 Pa, so the sort can change along the series. A product can fall back until its by-product leaves, or until a further step uses it up, which is assumed to take a second. An H atom that splits off an arriving molecule on a metal is assumed not to return. The layer is one packing in a small periodic cell, on an ideal slab, and a missing molecule repeats in every cell. A real layer has a range of gaps, and boundaries and dirt, and can spread aside to make room. A co-reactant can also change it, as by hydrolysing a silane's remaining ligands. So these numbers don't say whether a real film grows. No barrier in a layer has been checked against a measurement. Forty cases on layers were searched again, from another seed and with twice the effort. In r²SCAN+rVV10, 76 bound states moved by 0.06 eV on average (5% of the binding), and three were lower by 0.2 to 0.9 eV. 126 reactions' tops moved by 0.15 eV (13% of their mean distance from the gas's level): 12 were lower by 0.2 to 1.3 eV, and 14 higher by 0.2 to 1.0. So the fastest rate at 250 °C moved over a hundredfold on 17 of 75 faces. Both searches share their potentials and their rules for sites, and can miss the same path. These are calculated steps on ideal slabs, and no forecast of whether or where a film grows, even where the methods agree. A rule that we built on such steps called 22 of 50 published cases of selective deposition rightly (44%), where always saying “no selectivity” gets 25."], "members": [{"member": "bare Mo(110)", "r²SCAN+rVV10": -4.83, "rev-vdW-DF2": -4.27, "optB88-vdW": -4.32}, {"member": "bare TiN(100)", "r²SCAN+rVV10": -5.43, "rev-vdW-DF2": -4.37, "optB88-vdW": -4.69}, {"member": "bare W(110)", "r²SCAN+rVV10": -3.29, "rev-vdW-DF2": -2.8, "optB88-vdW": -2.97}], "agreement": {"margin": 0.1, "all methods": {"on_each_member's_sign": {"agree": 3, "disagree": 0}, "on_each_pair's_order": {"agree": 2, "disagree": 0, "too_close_to_tell": 1}}, "rev-vdW-DF2 against r²SCAN+rVV10": {"on_each_member's_sign": {"agree": 3, "disagree": 0}, "on_each_pair's_order": {"agree": 2, "disagree": 0, "too_close_to_tell": 1}, "mean_difference": 0.703, "mean_absolute_difference_as_percent_of_the_mean_size": 15.6, "mean_absolute_difference_in_changes_between_members_as_percent_of_their_mean_size": 26.6}, "optB88-vdW against r²SCAN+rVV10": {"on_each_member's_sign": {"agree": 3, "disagree": 0}, "on_each_pair's_order": {"agree": 3, "disagree": 0}, "mean_difference": 0.523, "mean_absolute_difference_as_percent_of_the_mean_size": 11.6, "mean_absolute_difference_in_changes_between_members_as_percent_of_their_mean_size": 19.6}}}, {"quantity": "the energy of the fastest reaction's top on the layer with one molecule missing, from the reactants, in eV", "methods_and_checks": ["Plane-wave PAW DFT on slabs in the DFT code. Learned potentials proposed the structures, r²SCAN+rVV10 converged them, and any other method is a single point on those. Energies have no zero-point terms. Each member has the fastest of its searched reactions, by transition-state theory at 250 °C and 10 Pa, so the sort can change along the series. A product can fall back until its by-product leaves, or until a further step uses it up, which is assumed to take a second. An H atom that splits off an arriving molecule on a metal is assumed not to return. The layer is one packing in a small periodic cell, on an ideal slab, and a missing molecule repeats in every cell. A real layer has a range of gaps, and boundaries and dirt, and can spread aside to make room. A co-reactant can also change it, as by hydrolysing a silane's remaining ligands. So these numbers don't say whether a real film grows. No barrier in a layer has been checked against a measurement. Forty cases on layers were searched again, from another seed and with twice the effort. In r²SCAN+rVV10, 76 bound states moved by 0.06 eV on average (5% of the binding), and three were lower by 0.2 to 0.9 eV. 126 reactions' tops moved by 0.15 eV (13% of their mean distance from the gas's level): 12 were lower by 0.2 to 1.3 eV, and 14 higher by 0.2 to 1.0. So the fastest rate at 250 °C moved over a hundredfold on 17 of 75 faces. Both searches share their potentials and their rules for sites, and can miss the same path. These are calculated steps on ideal slabs, and no forecast of whether or where a film grows, even where the methods agree. A rule that we built on such steps called 22 of 50 published cases of selective deposition rightly (44%), where always saying “no selectivity” gets 25."], "members": [{"member": "bare Mo(110)", "note": "MoOCl₄ → MoOCl₃* + Cl*, where the product has changes beyond this equation (1 more Cl parted from the Mo). It's taken to have no barrier, which DFT didn't test. Somewhere on its path other bonds changed too, or an inhibitor was pushed up."}, {"member": "bare TiN(100)", "note": "MoOCl₄ → MoOCl₃* + Cl*.", "r²SCAN+rVV10": -4.81, "rev-vdW-DF2": -3.8, "optB88-vdW": -4.16}, {"member": "bare W(110)", "note": "MoOCl₄ → MoOCl₃* + Cl*. Its top is a constrained structure, and no saddle.", "r²SCAN+rVV10": -5.58, "rev-vdW-DF2": -4.85, "optB88-vdW": -4.8}], "agreement": {"margin": 0.1, "all methods": {"on_each_member's_sign": {"agree": 2, "disagree": 0}, "on_each_pair's_order": {"agree": 1, "disagree": 0}}, "rev-vdW-DF2 against r²SCAN+rVV10": {"on_each_member's_sign": {"agree": 2, "disagree": 0}, "on_each_pair's_order": {"agree": 1, "disagree": 0}, "mean_difference": 0.87, "mean_absolute_difference_as_percent_of_the_mean_size": 16.7, "mean_absolute_difference_in_changes_between_members_as_percent_of_their_mean_size": 36.4}, "optB88-vdW against r²SCAN+rVV10": {"on_each_member's_sign": {"agree": 2, "disagree": 0}, "on_each_pair's_order": {"agree": 1, "disagree": 0}, "mean_difference": 0.715, "mean_absolute_difference_as_percent_of_the_mean_size": 13.8, "mean_absolute_difference_in_changes_between_members_as_percent_of_their_mean_size": 16.9}}}]}